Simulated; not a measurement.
{"material": "Cc Cu₂SiSe₃(010) on P2/c Lu₂WO₆(001)", "family": "junctions of semiconductors and insulators", "design": {"substrate": "Lu2WO6", "film": "Cu2SiSe3", "fit": 1}, "method": "One abrupt interface between two stoichiometric slabs in vacuum, at 0 K, with the film strained to the substrate. Indices are on the axes of each space group's standard setting. Each crystal was relaxed beforehand in r²SCAN+rVV10 in VASP. The learned potential PET-MAD ranked its faces and endings, and with D3 chose the arrangement, and but for magnetic metals and some other magnets set the film's thinning and inner displacements and each slab's far face, which DFT holds as they are. r²SCAN+rVV10 in our DFT code (PAW, 480 eV, dipole correction) relaxed up to 6 Å on each side of the interface, and the same atoms of each slab alone, for up to three pairs of endings. The values are those of the pair with the highest work of separation less the cost of its two cuts, which is the potential's less what the bare slabs gain in DFT. Band edges are those of the unstrained bulk crystals in HSE06, plus any spin–orbit shift from r²SCAN in VASP, lined up by the atoms' potentials in each slab's middle, and followed to the interface along any field there.", "check_against_measurements": {"summary": "The valence offsets were compared with published measurements on 103 pairs, whatever face was measured, and the conduction offsets on 40, many of them derived from measured gaps. They were 0.91 and 0.93 eV off (root mean square). Half of the valence offsets were within 0.38 eV, but 19 missed by over 1 eV, and the worst by 3.9 eV. Sorted afterwards, those with a face that is said to be made neutral by a partly filled plane, or with a warning of a field, did no better than predicting no change, and those with a gap of over 6 eV were about 1.2 eV off. The work and the dipole are unchecked. About a fifth of the library was added after this comparison: most of its magnets, ordered alloys and semimetals, every crystal of over 24 atoms, and those with Pr, Nd or a noble gas.", "properties": {"valence offset": {"bar": "missed, with a mean error in a change of 0.92 eV, against a bar of 0.35 and 1.76 for predicting no change", "least_change_taken_as_resolved": "0.95 eV"}, "conduction offset": {"bar": "missed, with a mean error in a change of 0.70 eV, against a bar of 0.35 and 1.42 for predicting no change", "least_change_taken_as_resolved": "0.95 eV"}}}, "known_limit": "Where our DFT code holds a lanthanide's 4f shell in the core, it uses pslibrary's PAW files with an added f projector. That projector was set by agreement with VASP, so a repeat in VASP isn't wholly independent. Our DFT code often warns that a k-mesh, which is shifted off Γ, lacks the crystal's symmetry. For 107 bulk crystals with that warning, the HSE06 gaps were within 0.1 eV of VASP's. Its effect on the slabs is untested.", "warnings": ["The 4f electrons of Lu are held in the core, as for a trivalent atom, by pslibrary's PAW files with an added f projector that was set by agreement with VASP.", "Only those faces of Lu₂WO₆ that have small cells were tried, so it may have one of lower energy.", "Nothing tests how far the two crystals would react in time, or whether this interface could be grown. Other faces, endings or oxygen contents can give very different values."], "substrate": {"formula": "Lu2WO6", "space_group": "P2/c", "lattice_lengths_A": [7.454, 5.209, 11.105], "face": "(001)", "cells_in_the_ending": 1, "outer_planes_before_relaxing": "LuO₂, WO₂ at 0.6 Å, Lu₂O₂ at 2.0 Å, O₂ at 2.4 Å", "on_the_relaxed_bare_face": "each element's outermost atom lies at a depth of 0.0 Å for O, 0.3 Å for Lu and 0.7 Å for W", "hse06_gap_eV": 4.74, "r2scan_rvv10_gap_without_spin_orbit_coupling_eV": 3.73, "spin_orbit_coupling_included": true, "bare_ionisation_energy_eV": 7.8, "bare_electron_affinity_eV": 3.06}, "film": {"formula": "Cu2SiSe3", "space_group": "Cc", "lattice_lengths_A": [6.653, 11.686, 6.659], "face": "(010)", "cells_in_the_ending": 1, "outer_planes_before_relaxing": "CuSiSe₂, Cu₂Se₂ at 2.0 Å", "on_the_relaxed_bare_face": "each element's outermost atom lies at a depth of 0.0 Å for Se, 1.1 Å for Si and 1.2 Å for Cu", "note": "The lattice lengths are the unstrained crystal's, and the bare levels the strained film's.", "hse06_gap_eV": 1.41, "r2scan_rvv10_gap_without_spin_orbit_coupling_eV": 0.71, "spin_orbit_coupling_included": true, "bare_ionisation_energy_eV": 5.52, "bare_electron_affinity_eV": 4.11}, "fit": "2 cells of Cu₂SiSe₃(010) on 2 of Lu₂WO₆(001), with [101] along [100], in 77.7 Å² and 240 atoms; the film is strained by −3.5% and −4.2% in the plane and +3.3% along its normal", "values": {"valence_offset_eV": 3.23, "conduction_offset_eV": -0.1, "work_of_separation_J_per_m2": 1.27, "shortest_distance_across_A": 1.63, "interface_dipole_eV": 0.95, "alignment": "between types I and II, as the two conduction edges are nearly level"}, "standard_errors": {"work_of_separation_J_per_m2": 0.08, "valence_offset_eV": 0.2, "conduction_offset_eV": 0.2, "interface_dipole_eV": 0.24}, "definitions": {"valence_offset_eV": "The film's valence edge less the substrate's.", "conduction_offset_eV": "The film's conduction edge less the substrate's.", "work_of_separation_J_per_m2": "The energy to part the interface into two relaxed slabs, with the film still strained.", "shortest_distance_across_A": "The shortest distance between an atom of the substrate and one of the film.", "interface_dipole_eV": "How far joining raises the film's levels against the substrate's, from where a common vacuum level puts them.", "standard_errors": "Rough allowances for tied endings, a field in a slab, charge in r²SCAN's bands or a semimetal's gap on the k-mesh. They aren't statistical, and leave out the method's own error."}, "search": ["the learned potential PET-MAD, with D3's dispersion, relaxed 64 placings of 2 pairs of endings, and has a work of separation of 1.32 J/m² for this one", "Lu₂WO₆ ends, before relaxing and in one cell of its face, in LuO₂, WO₂ at 0.6 Å, Lu₂O₂ at 2.0 Å, O₂ at 2.4 Å", "Cu₂SiSe₃ ends, before relaxing and in one cell of its face, in CuSiSe₂, Cu₂Se₂ at 2.0 Å"], "other_endings": ["in the same DFT with Lu₂WO₆ ending in O, LuO at 1.3 Å, WO₂ at 1.7 Å, Lu₂O₂ at 3.1 Å (the cut goes through a plane of LuO₂, and leaves it partly filled, with O), which ranks 0.07 J/m² behind: valence offset +3.64 eV, conduction offset +0.31 eV, dipole +1.43 eV and work of separation 1.12 J/m², with a bare ionisation energy of 7.73 eV for Lu₂WO₆ and Si–O nearest across (its joined cell's furthest atom, of O, moved 2.68 Å; less sure, for a rearranged joined cell, a rearranged bare slab and the start of a reaction or of mixing)", "another pair of endings ties with the first, in this ranking or in the potential's alone, so its values could have come first"], "bonding": "shortest distance across 1.63 Å (Si–O, the film's atom first); contacts within 1.17 times their covalent radii and 0.7 Å of both atoms' shortest: Si–O 2.6 per nm² at 1.63–1.67 Å, Cu–O 1.3 per nm² at 1.94 Å, Se–W 2.6 per nm² at 2.67–2.68 Å, Se–Lu 2.6 per nm² at 2.69–2.72 Å", "structure": {"cell_A": [[0.0, 7.454, 0.0], [-10.417, 0.0, 0.0], [0.0, 0.0, 60.48]], "symbols": "O O Lu O W O O O Lu Lu O O W O O Lu O O O O Lu O W O O O Lu Lu O O W O O Lu O O O O Lu O W O O O Lu Lu O O W O O Lu O O O O Lu O W O O O Lu Lu O O W O O Lu O O O O Lu O W O O O Lu Lu O O W O O Lu O O O O Lu O W O O O Lu Lu O O W O O Lu O O O O Lu O W O O O Lu Lu O O W O O Lu O O O O Lu O W O O O Lu Lu O O W O O Lu O O Se Se Si Cu Se Cu Cu Se Cu Si Se Se Se Se Si Cu Se Cu Cu Se Cu Si Se Se Se Se Si Cu Se Cu Cu Se Cu Si Se Se Se Se Si Cu Se Cu Cu Se Cu Si Se Se Se Se Si Cu Se Cu Cu Se Cu Si Se Se Se Se Si Cu Se Cu Cu Se Cu Si Se Se Se Se Si Cu Se Cu Cu Se Cu Si Se Se Se Se Si Cu Se Cu Cu Se Cu Si Se Se", "substrate_atoms": 144, "positions_from_the_learned_potential_A": [[-1.51, 3.15, 8.04], [-0.17, 6.75, 7.93], [-3.35, 3.94, 8.17], [-2.87, 6.14, 8.2], [-3.96, 0.18, 8.57], [-4.04, 1.78, 7.79], [-4.93, 4.49, 9.7], [-2.47, 0.7, 9.81], [-1.01, 2.48, 9.92], [-1.29, 6.09, 9.83], [-2.5, 4.09, 10.23], [-4.99, 0.38, 10.16], [-3.96, 4.48, 11.47], [-4.46, 2.71, 11.44], [-2.81, 6.12, 11.53], [-3.53, 0.71, 11.83], [-0.18, 5.59, 11.87], [-1.83, 2.05, 12.14], [-3.39, 4.29, 13.24], [-5.04, 0.74, 13.42], [-1.64, 5.61, 13.52], [-2.41, 0.18, 13.79], [-1.28, 1.84, 13.89], [-0.73, 3.6, 13.89], [-0.19, 5.97, 15.1], [-2.7, 2.25, 15.15], [-4.25, 3.88, 15.36], [-3.97, 0.15, 15.36], [-2.7, 5.51, 15.58], [-0.19, 1.79, 15.62], [-1.28, 5.92, 16.83], [-0.73, 4.16, 16.83], [-2.41, 0.12, 16.93], [-1.64, 2.15, 17.2], [-5.04, 7.02, 17.3], [-3.39, 3.47, 17.49], [-1.82, 5.72, 18.6], [-0.17, 2.17, 18.79], [-3.57, 7.04, 18.89], [-2.8, 1.61, 19.16], [-3.93, 3.27, 19.26], [-4.48, 5.03, 19.26], [-5.02, 7.4, 20.47], [-2.5, 3.68, 20.51], [-0.96, 5.31, 20.73], [-1.24, 1.58, 20.73], [-2.5, 6.94, 20.94], [-5.02, 3.22, 20.99], [-3.93, 7.35, 22.2], [-4.48, 5.59, 22.2], [-2.8, 1.55, 22.3], [-3.57, 3.58, 22.57], [-0.17, 0.99, 22.67], [-1.82, 4.9, 22.85], [-3.41, 7.14, 23.97], [-5.02, 3.65, 24.22], [-1.7, 1.01, 24.23], [-2.4, 3.06, 24.54], [-1.27, 4.69, 24.6], [-0.74, 6.46, 24.59], [-0.19, 1.43, 25.79], [-2.71, 5.09, 25.87], [-4.19, 6.72, 26.24], [-3.83, 3.09, 26.24], [-2.71, 1.02, 26.3], [-0.2, 4.69, 26.36], [-1.12, 1.45, 27.49], [-0.75, 7.06, 27.48], [-2.21, 2.97, 27.79], [-1.75, 5.16, 27.91], [-4.81, 2.44, 28.3], [-3.52, 6.21, 28.2], [-6.72, 3.15, 8.04], [-5.38, 6.75, 7.93], [-8.56, 3.94, 8.17], [-8.08, 6.14, 8.2], [-9.17, 0.18, 8.57], [-9.25, 1.78, 7.79], [-10.14, 4.49, 9.7], [-7.68, 0.7, 9.81], [-6.22, 2.48, 9.92], [-6.5, 6.09, 9.83], [-7.71, 4.09, 10.23], [-10.2, 0.38, 10.16], [-9.17, 4.48, 11.47], [-9.67, 2.71, 11.44], [-8.02, 6.12, 11.53], [-8.74, 0.71, 11.83], [-5.39, 5.59, 11.87], [-7.04, 2.05, 12.14], [-8.59, 4.29, 13.24], [-10.25, 0.74, 13.42], [-6.85, 5.61, 13.52], [-7.62, 0.18, 13.79], [-6.49, 1.84, 13.89], [-5.94, 3.6, 13.89], [-5.39, 5.97, 15.1], [-7.91, 2.25, 15.15], [-9.46, 3.88, 15.36], [-9.17, 0.15, 15.36], [-7.91, 5.51, 15.58], [-5.39, 1.79, 15.62], [-6.49, 5.92, 16.83], [-5.94, 4.16, 16.83], [-7.62, 0.12, 16.93], [-6.85, 2.15, 17.2], [-10.25, 7.02, 17.3], [-8.59, 3.47, 17.49], [-7.03, 5.72, 18.6], [-5.37, 2.17, 18.79], [-8.78, 7.04, 18.89], [-8.01, 1.61, 19.16], [-9.14, 3.27, 19.26], [-9.69, 5.03, 19.26], [-10.23, 7.4, 20.47], [-7.71, 3.68, 20.51], [-6.17, 5.31, 20.73], [-6.45, 1.58, 20.73], [-7.71, 6.94, 20.94], [-10.23, 3.22, 20.99], [-9.14, 7.35, 22.2], [-9.69, 5.59, 22.2], [-8.01, 1.55, 22.3], [-8.78, 3.58, 22.57], [-5.37, 0.99, 22.67], [-7.03, 4.9, 22.85], [-8.59, 7.15, 23.98], [-10.24, 3.62, 24.18], [-6.86, 1.02, 24.23], [-7.58, 3.05, 24.57], [-6.46, 4.72, 24.63], [-5.95, 6.48, 24.69], [-5.42, 1.54, 25.97], [-7.95, 5.12, 25.93], [-9.52, 6.72, 26.03], [-9.13, 3.09, 26.14], [-7.95, 0.93, 26.38], [-5.44, 4.64, 26.43], [-6.48, 1.41, 27.5], [-6.09, 7.07, 27.58], [-7.44, 2.97, 27.77], [-6.96, 5.12, 27.93], [-10.1, 2.38, 27.97], [-8.78, 6.15, 28.69], [-3.36, 2.81, 52.69], [-3.55, 6.61, 52.5], [-2.68, 0.99, 51.62], [-2.66, 4.7, 51.49], [-0.84, 0.78, 50.35], [-4.37, 2.63, 50.53], [-9.77, 2.67, 50.32], [-5.99, 0.87, 50.11], [-1.94, 0.95, 48.27], [-2.03, 4.5, 48.26], [-3.44, 2.78, 48.28], [-3.34, 6.43, 48.17], [-5.93, 0.83, 46.3], [-0.83, 0.89, 46.21], [-9.85, 2.61, 46.2], [-4.57, 2.79, 46.18], [-3.42, 6.47, 44.33], [-2.0, 4.61, 44.29], [-2.0, 0.88, 44.14], [-3.42, 2.74, 44.11], [-9.77, 2.79, 42.25], [-4.65, 2.62, 42.23], [-6.03, 0.89, 42.23], [-0.72, 0.84, 42.13], [-3.33, 2.7, 40.27], [-3.43, 6.48, 40.17], [-2.04, 0.75, 40.17], [-1.96, 4.65, 40.15], [-0.82, 0.88, 38.29], [-4.6, 2.74, 38.25], [-9.82, 2.74, 38.11], [-6.02, 0.88, 38.07], [-1.96, 0.92, 36.22], [-2.04, 4.48, 36.2], [-3.43, 2.75, 36.19], [-3.33, 6.43, 36.1], [-5.86, 0.87, 34.28], [-0.83, 0.87, 34.18], [-9.88, 2.61, 34.17], [-4.35, 2.81, 33.89], [-3.51, 6.51, 32.19], [-2.21, 4.58, 32.27], [-1.97, 0.86, 32.13], [-3.43, 2.63, 31.68], [-10.22, 2.52, 30.86], [-4.96, 2.64, 29.94], [-6.28, 0.83, 30.16], [-0.84, 0.64, 30.06], [-8.57, 6.53, 52.69], [-8.76, 2.88, 52.5], [-7.89, 4.72, 51.62], [-7.87, 0.97, 51.49], [-6.04, 4.51, 50.35], [-9.58, 6.36, 50.53], [-4.56, 6.39, 50.32], [-0.78, 4.59, 50.11], [-7.15, 4.68, 48.27], [-7.24, 0.77, 48.26], [-8.65, 6.5, 48.28], [-8.55, 2.71, 48.17], [-0.72, 4.56, 46.3], [-6.04, 4.61, 46.21], [-4.65, 6.34, 46.2], [-9.78, 6.51, 46.18], [-8.63, 2.74, 44.33], [-7.21, 0.88, 44.29], [-7.21, 4.61, 44.14], [-8.63, 6.47, 44.11], [-4.56, 6.51, 42.25], [-9.85, 6.34, 42.23], [-0.82, 4.61, 42.23], [-5.93, 4.56, 42.13], [-8.53, 6.42, 40.27], [-8.64, 2.75, 40.17], [-7.25, 4.48, 40.17], [-7.17, 0.92, 40.15], [-6.02, 4.61, 38.29], [-9.81, 6.47, 38.25], [-4.61, 6.47, 38.11], [-0.82, 4.61, 38.07], [-7.17, 4.65, 36.22], [-7.25, 0.75, 36.2], [-8.64, 6.48, 36.19], [-8.54, 2.7, 36.1], [-0.79, 4.55, 34.22], [-5.91, 4.56, 34.26], [-4.61, 6.35, 34.11], [-9.8, 6.48, 34.11], [-8.55, 2.77, 32.4], [-7.24, 0.83, 32.37], [-7.22, 4.71, 32.35], [-8.67, 6.49, 32.06], [-4.56, 6.51, 29.8], [-9.69, 6.33, 30.02], [-0.71, 4.6, 30.36], [-5.95, 4.61, 30.37]], "relaxed_positions_A": [[-1.51, 3.15, 8.04], [-0.17, 6.75, 7.93], [-3.35, 3.94, 8.17], [-2.87, 6.14, 8.2], [-3.96, 0.18, 8.57], [-4.04, 1.78, 7.79], [-4.93, 4.49, 9.7], [-2.47, 0.7, 9.81], [-1.01, 2.48, 9.92], [-1.29, 6.09, 9.83], [-2.5, 4.09, 10.23], [-4.99, 0.38, 10.16], [-3.96, 4.48, 11.47], [-4.46, 2.71, 11.44], [-2.81, 6.12, 11.53], [-3.53, 0.71, 11.83], [-0.18, 5.59, 11.87], [-1.83, 2.05, 12.14], [-3.39, 4.29, 13.24], [-5.04, 0.74, 13.42], [-1.64, 5.61, 13.52], [-2.41, 0.18, 13.79], [-1.28, 1.84, 13.89], [-0.73, 3.6, 13.89], [-0.19, 5.97, 15.1], [-2.7, 2.25, 15.15], [-4.25, 3.88, 15.36], [-3.97, 0.15, 15.36], [-2.7, 5.51, 15.58], [-0.19, 1.79, 15.62], [-1.28, 5.92, 16.83], [-0.73, 4.16, 16.83], [-2.41, 0.12, 16.93], [-1.64, 2.15, 17.2], [-5.04, 7.02, 17.3], [-3.39, 3.47, 17.49], [-1.82, 5.72, 18.6], [-0.17, 2.17, 18.79], [-3.57, 7.04, 18.89], [-2.8, 1.61, 19.16], [-3.93, 3.27, 19.26], [-4.48, 5.03, 19.26], [-5.02, 7.4, 20.47], [-2.5, 3.68, 20.51], [-0.96, 5.31, 20.73], [-1.24, 1.58, 20.73], [-2.5, 6.94, 20.94], [-5.02, 3.22, 20.99], [-3.93, 7.35, 22.2], [-4.48, 5.59, 22.2], [-2.8, 1.55, 22.3], [-3.57, 3.58, 22.57], [-0.17, 0.99, 22.67], [-1.82, 4.9, 22.85], [-3.41, 7.13, 23.95], [-5.01, 3.64, 24.18], [-1.7, 1.0, 24.24], [-2.4, 3.05, 24.51], [-1.27, 4.68, 24.61], [-0.75, 6.46, 24.59], [-0.19, 1.4, 25.75], [-2.75, 5.08, 25.84], [-4.22, 6.74, 26.2], [-3.86, 3.06, 26.19], [-2.73, 1.0, 26.25], [-0.22, 4.67, 26.33], [-1.15, 1.46, 27.46], [-0.77, 7.04, 27.41], [-2.23, 2.99, 27.71], [-1.79, 5.19, 27.85], [-4.82, 2.45, 28.21], [-3.54, 6.22, 28.13], [-6.72, 3.15, 8.04], [-5.38, 6.75, 7.93], [-8.56, 3.94, 8.17], [-8.08, 6.14, 8.2], [-9.17, 0.18, 8.57], [-9.25, 1.78, 7.79], [-10.14, 4.49, 9.7], [-7.68, 0.7, 9.81], [-6.22, 2.48, 9.92], [-6.5, 6.09, 9.83], [-7.71, 4.09, 10.23], [-10.2, 0.38, 10.16], [-9.17, 4.48, 11.47], [-9.67, 2.71, 11.44], [-8.02, 6.12, 11.53], [-8.74, 0.71, 11.83], [-5.39, 5.59, 11.87], [-7.04, 2.05, 12.14], [-8.59, 4.29, 13.24], [-10.25, 0.74, 13.42], [-6.85, 5.61, 13.52], [-7.62, 0.18, 13.79], [-6.49, 1.84, 13.89], [-5.94, 3.6, 13.89], [-5.39, 5.97, 15.1], [-7.91, 2.25, 15.15], [-9.46, 3.88, 15.36], [-9.17, 0.15, 15.36], [-7.91, 5.51, 15.58], [-5.39, 1.79, 15.62], [-6.49, 5.92, 16.83], [-5.94, 4.16, 16.83], [-7.62, 0.12, 16.93], [-6.85, 2.15, 17.2], [-10.25, 7.02, 17.3], [-8.59, 3.47, 17.49], [-7.03, 5.72, 18.6], [-5.37, 2.17, 18.79], [-8.78, 7.04, 18.89], [-8.01, 1.61, 19.16], [-9.14, 3.27, 19.26], [-9.69, 5.03, 19.26], [-10.23, 7.4, 20.47], [-7.71, 3.68, 20.51], [-6.17, 5.31, 20.73], [-6.45, 1.58, 20.73], [-7.71, 6.94, 20.94], [-10.23, 3.22, 20.99], [-9.14, 7.35, 22.2], [-9.69, 5.59, 22.2], [-8.01, 1.55, 22.3], [-8.78, 3.58, 22.57], [-5.37, 0.99, 22.67], [-7.03, 4.9, 22.85], [-8.6, 7.15, 23.97], [-10.22, 3.61, 24.15], [-6.87, 1.01, 24.24], [-7.59, 3.04, 24.53], [-6.46, 4.7, 24.63], [-5.96, 6.47, 24.67], [-5.42, 1.51, 25.92], [-7.98, 5.11, 25.89], [-9.53, 6.73, 26.05], [-9.13, 3.06, 26.11], [-7.98, 0.93, 26.31], [-5.45, 4.62, 26.38], [-6.5, 1.39, 27.47], [-6.09, 7.04, 27.48], [-7.45, 2.98, 27.67], [-6.98, 5.12, 27.86], [-10.12, 2.38, 27.92], [-8.77, 6.21, 28.54], [-3.31, 2.81, 52.62], [-3.5, 6.61, 52.43], [-2.63, 0.99, 51.55], [-2.61, 4.7, 51.42], [-0.78, 0.79, 50.28], [-4.32, 2.63, 50.46], [-9.72, 2.67, 50.25], [-5.94, 0.87, 50.04], [-1.89, 0.95, 48.2], [-1.98, 4.5, 48.2], [-3.39, 2.78, 48.21], [-3.29, 6.44, 48.11], [-5.88, 0.84, 46.23], [-0.78, 0.89, 46.14], [-9.8, 2.62, 46.13], [-4.52, 2.79, 46.11], [-3.37, 6.47, 44.26], [-1.95, 4.61, 44.22], [-1.95, 0.89, 44.08], [-3.37, 2.75, 44.04], [-9.72, 2.79, 42.18], [-4.6, 2.62, 42.16], [-5.98, 0.89, 42.16], [-0.67, 0.84, 42.06], [-3.28, 2.7, 40.2], [-3.38, 6.48, 40.11], [-1.99, 0.75, 40.1], [-1.91, 4.65, 40.08], [-0.77, 0.88, 38.23], [-4.55, 2.75, 38.19], [-9.77, 2.75, 38.04], [-5.97, 0.88, 38.01], [-1.91, 0.93, 36.15], [-1.99, 4.48, 36.13], [-3.38, 2.75, 36.12], [-3.28, 6.43, 36.03], [-5.81, 0.86, 34.19], [-0.79, 0.86, 34.11], [-9.82, 2.6, 34.11], [-4.35, 2.78, 33.83], [-3.46, 6.55, 32.09], [-2.09, 4.64, 32.13], [-1.98, 0.96, 32.11], [-3.42, 2.71, 31.59], [-10.3, 2.45, 30.9], [-4.95, 2.65, 29.86], [-6.28, 0.83, 30.08], [-0.89, 0.62, 29.99], [-8.52, 6.54, 52.62], [-8.71, 2.89, 52.43], [-7.84, 4.72, 51.55], [-7.82, 0.98, 51.42], [-5.99, 4.52, 50.28], [-9.52, 6.36, 50.46], [-4.51, 6.4, 50.25], [-0.73, 4.6, 50.04], [-7.1, 4.68, 48.2], [-7.19, 0.78, 48.2], [-8.6, 6.51, 48.21], [-8.5, 2.71, 48.11], [-0.67, 4.56, 46.23], [-5.98, 4.62, 46.14], [-4.6, 6.35, 46.13], [-9.73, 6.52, 46.11], [-8.58, 2.75, 44.26], [-7.16, 0.89, 44.22], [-7.16, 4.61, 44.08], [-8.58, 6.47, 44.04], [-4.51, 6.52, 42.18], [-9.8, 6.35, 42.16], [-0.77, 4.62, 42.16], [-5.88, 4.57, 42.06], [-8.48, 6.43, 40.2], [-8.59, 2.75, 40.11], [-7.2, 4.48, 40.1], [-7.12, 0.93, 40.08], [-5.97, 4.61, 38.23], [-9.76, 6.48, 38.19], [-4.56, 6.48, 38.04], [-0.77, 4.61, 38.01], [-7.12, 4.66, 36.15], [-7.2, 0.76, 36.13], [-8.59, 6.48, 36.12], [-8.49, 2.7, 36.03], [-0.74, 4.54, 34.13], [-5.89, 4.56, 34.16], [-4.56, 6.33, 34.03], [-9.76, 6.45, 34.05], [-8.52, 2.78, 32.32], [-7.22, 0.83, 32.33], [-7.23, 4.74, 32.27], [-8.67, 6.51, 31.94], [-4.5, 6.51, 29.79], [-9.67, 6.35, 29.89], [-0.63, 4.56, 30.22], [-5.96, 4.62, 30.29]], "largest_force_eV_per_A": 0.067}, "run_times": ["structure search with the learned potential PET-MAD and D3 (240 atoms): 883 s on 16 vCPUs (AMD EPYC).", "r²SCAN+rVV10 potentials and edges of a bulk crystal in our DFT code (36 atoms): 31 s on 16 vCPUs (AMD EPYC).", "HSE06 band edges of a bulk crystal in our DFT code (36 atoms): 98 s on 60 vCPUs (AMD EPYC).", "r²SCAN+rVV10 potentials and edges of a bulk crystal in our DFT code (12 atoms): 14 s on 16 vCPUs (AMD EPYC).", "HSE06 band edges of a bulk crystal in our DFT code (12 atoms): 31 s on 16 vCPUs (AMD EPYC).", "r²SCAN+rVV10 relaxation of a slab in our DFT code, 6 runs (144 to 240 atoms): 441 to 8,563 s each on 16 vCPUs (AMD EPYC, Intel Xeon).", "r²SCAN+rVV10 single point of a slab in our DFT code, 2 runs (240 atoms): 1,577 to 2,185 s each on 60 vCPUs (AMD EPYC, Intel Xeon).", "r²SCAN+rVV10 single point of a slab in our DFT code, 2 runs (144 atoms): 391 to 515 s each on 16 vCPUs (AMD EPYC).", "r²SCAN+rVV10 relaxation of a slab in our DFT code (96 atoms): 144 s on 16 vCPUs (Intel Xeon).", "r²SCAN+rVV10 single point of a slab in our DFT code (96 atoms): 97 s on 16 vCPUs (AMD EPYC)."]}